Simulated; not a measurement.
{"formula": "SrCmI4", "space_group": "C2/c", "property": "Bader charges", "method": {"name": "r²SCAN+rVV10, with Bader's analysis of the density", "program": "our DFT code", "known_error": "In our tests on over 100 crystals, our DFT code's and VASP's mean charges of an element differed by 0.01 e in the median, and by about 0.3 e at most, in perchlorates, where our DFT code's match a calculation with all the electrons."}, "notes": ["A Bader charge is not an oxidation state: in a salt it's usually smaller, and in an alloy it also counts how the atoms share the space.", "Our own script averages the atoms' charges, and gives any maximum of the density on a bond between two like atoms of a non-metal or metalloid to those atoms.", "The values leave out spin–orbit coupling.", "The remaining notes are on the crystal's structure and ground state.", "Nearly all the compounds of Cm from which the hull is built are copies of like elements' compounds, so a missing competing phase is likelier than usual.", "The ground state's band edges weren't searched for again with spin–orbit coupling, so its gap with that may be too wide. The ground state's two gaps alone don't show whether spin–orbit coupling has inverted the bands.", "With spin–orbit coupling a gap in r²SCAN+rVV10 is usually too narrow, unless the bands are inverted, so it needn't be nearer the real one than the gap without.", "r²SCAN+rVV10 can choose the wrong magnetic order, or give one to a crystal that really has none."], "caution": "The crystal's structure or ground state is in some doubt; see the notes after the results.", "values": {"mean_charges_e": {"Sr": 1.56, "Cm": 1.33, "I": -0.72}, "mean_basin_volumes_Å3": {"Sr": 20.6, "Cm": 22.6, "I": 45.0}}, "structure": {"cell": {"a": 10.074, "b": 14.806, "c": 7.148, "beta": 123.13}, "sites": [["Sr", "4e", 0, 0.1364, 0.25], ["Cm", "4e", 0, 0.4991, 0.25], ["I", "8f", 0.122, 0.3232, 0.5934], ["I", "8f", 0.1987, 0.0629, 0.7713]], "relaxed_in": "r²SCAN+rVV10", "starting_structure": "a guess, made by putting other elements into another crystal's structure, with its cell estimated from like compounds, by learned potentials and a fit to DFT's volumes"}, "ground_state": {"method": "r²SCAN+rVV10", "program": "our DFT code", "energy_above_hull_meV_per_atom": 37, "magnetic_order": "antiferromagnetic"}, "notes_on_the_results": {"notes": ["The remaining notes are on the crystal's structure and ground state.", "At its size, the gap in r²SCAN+rVV10 is typically 20 to 40% too narrow, by our tests, and can be under half the real one."]}, "run_times": {"this_property": ["Our DFT code, r²SCAN+rVV10 single point with Bader charges (24 atoms, 60 k-points, spin-polarised): 4.4 min on 16 vCPUs (Intel Xeon)."]}}